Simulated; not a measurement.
{"material": "amorphous As₁₀Sb₉Se₈₁", "family": "chalcogenide glasses", "design": {"Ge": 0, "As": 10, "Sb": 9, "Si": 0, "Ga": 0, "chalcogens": {"Se": 100}}, "nominal_atomic_percent": {"As": 10, "Sb": 9, "Se": 81.0}, "method": "One small cell of this glass. Two learned potentials were used, both NEPs fitted to r²SCAN-D3. The second is the first, fitted further with 1,739 structures of Sb with S, Se or Te. The second quenched this cell from the melt, at the density of its own larger glasses. The first's quench, which is also among the runs, only gave the glass's own record its density. r²SCAN-D3 in the DFT code relaxed the atoms without spin, with the volume held, and HSE06 was run on the result. A gap lies between a cell's highest filled and lowest empty levels at Γ. The gap without tail states leaves about four orbitals per hundred atoms out of each band. The formation energy is from the elements' crystals, with no correction. The quench is many orders of magnitude faster than any real melt's, and the glass has no hydrogen or pores, so a deposited film may be denser or lighter. This composition may crystallise or unmix when it is really melted. The potentials' structures are approximate, which can leave the gaps a little too narrow, and the second's haven't been compared with measurements. No glass with Sb and without Ge was compared with measurements.", "check_against_measurements": "None of these values has been checked against measurements.", "atoms_in_the_cell": {"As": 8, "Sb": 8, "Se": 67}, "shows_crystalline_order": false, "formation_energy_ev_per_atom": -0.008, "r2scan_gap_ev": null, "r2scan_gap_without_tail_states_ev": 1.651, "hse06_gap_ev": null, "hse06_gap_without_tail_states_ev": 2.2, "relaxation": {"converged": true, "largest_force_left_ev_per_angstrom": 0.021}, "structure_from_the_learned_potential": {"cubic_cell_side_angstrom": 13.747, "positions_angstrom": {"As": [[2.628, 13.203, 8.474], [1.182, 8.039, 10.435], [13.392, 6.212, 0.493], [6.404, 3.851, 0.152], [11.511, 9.161, 8.866], [2.658, 2.734, 9.309], [7.573, 12.151, 4.854], [11.993, 4.285, 9.199]], "Sb": [[6.346, 8.635, 3.603], [6.813, 11.389, 12.822], [2.922, 13.714, 2.168], [7.148, 1.286, 2.653], [1.671, 3.007, 0.268], [3.81, 6.222, 12.345], [12.078, 11.691, 4.102], [8.267, 8.0, 8.163]], "Se": [[1.477, 5.286, 7.143], [9.671, 8.408, 10.292], [3.448, 5.252, 5.79], [5.734, 13.622, 4.292], [0.044, 11.011, 7.524], [9.107, 4.344, 3.032], [12.38, 9.301, 12.324], [13.546, 8.108, 5.532], [5.577, 7.223, 10.636], [6.354, 6.226, 0.808], [4.77, 3.635, 8.34], [11.11, 0.377, 4.051], [7.412, 1.289, 7.718], [13.714, 3.935, 5.942], [6.992, 6.519, 5.067], [10.78, 0.6, 6.368], [6.444, 2.48, 9.493], [4.617, 3.734, 12.245], [10.719, 10.69, 13.3], [0.479, 12.418, 9.352], [11.579, 4.411, 6.821], [2.05, 8.683, 5.054], [5.311, 10.884, 1.185], [8.496, 5.344, 8.06], [2.908, 10.768, 12.209], [4.891, 11.226, 11.048], [13.098, 7.327, 9.03], [8.782, 9.256, 2.93], [9.83, 7.191, 0.59], [7.891, 7.146, 12.98], [6.299, 10.258, 5.627], [12.621, 5.969, 2.788], [3.407, 0.701, 10.357], [0.076, 2.771, 2.335], [11.538, 12.753, 12.517], [6.335, 12.961, 7.929], [3.73, 9.435, 0.196], [10.17, 12.142, 6.991], [6.531, 0.251, 13.011], [1.858, 0.471, 13.611], [11.276, 5.792, 13.109], [8.181, 2.824, 4.543], [2.504, 7.618, 3.052], [13.349, 3.307, 12.41], [9.663, 4.735, 9.966], [11.877, 1.848, 9.356], [8.427, 11.565, 2.616], [13.377, 12.014, 1.858], [2.719, 5.329, 3.573], [7.641, 11.795, 9.53], [11.079, 0.301, 0.684], [10.457, 8.402, 6.828], [9.876, 12.505, 9.291], [12.44, 8.214, 3.484], [13.538, 1.438, 10.978], [8.431, 1.117, 11.899], [9.701, 2.056, 13.609], [4.433, 7.382, 8.587], [1.774, 11.386, 2.502], [1.923, 1.474, 7.378], [2.77, 8.985, 8.76], [1.856, 5.753, 10.708], [9.224, 6.258, 4.4], [13.693, 8.631, 0.403], [0.342, 12.403, 5.637], [5.226, 2.966, 2.062], [1.254, 1.294, 3.724]]}}, "structure_relaxed_by_dft": {"cubic_cell_side_angstrom": 13.747, "positions_angstrom": {"As": [[3.082, 12.919, 8.791], [1.226, 8.38, 9.673], [13.271, 6.055, 0.76], [6.123, 4.052, 13.742], [11.505, 9.106, 8.892], [2.733, 2.502, 9.119], [7.632, 12.361, 4.808], [11.758, 4.35, 9.257]], "Sb": [[6.366, 8.817, 3.617], [6.503, 11.653, 13.091], [2.33, 13.415, 2.539], [7.387, 1.833, 2.624], [1.396, 2.87, 0.71], [3.595, 6.543, 12.138], [11.818, 11.844, 4.745], [8.295, 7.836, 8.324]], "Se": [[1.766, 4.622, 7.072], [10.031, 7.753, 10.255], [3.248, 4.173, 5.313], [5.976, 0.183, 4.005], [0.584, 11.058, 7.383], [9.054, 4.749, 3.065], [12.76, 9.144, 12.169], [1.061, 8.15, 5.215], [5.48, 7.201, 10.429], [6.252, 6.433, 0.551], [4.793, 3.726, 8.546], [10.518, 0.39, 4.703], [7.648, 1.508, 8.272], [13.712, 3.03, 6.852], [7.109, 6.96, 5.35], [10.959, 0.948, 6.98], [6.356, 2.686, 9.88], [4.074, 3.975, 12.445], [10.917, 10.527, 12.547], [0.783, 12.305, 9.365], [11.74, 4.304, 6.803], [2.949, 8.669, 3.943], [4.896, 11.107, 1.338], [8.465, 5.228, 7.795], [2.828, 10.562, 12.264], [4.861, 11.013, 11.137], [13.237, 7.537, 8.213], [8.877, 9.436, 3.131], [9.883, 7.257, 0.649], [8.024, 7.308, 12.991], [5.855, 10.727, 5.259], [12.344, 6.283, 3.056], [3.515, 0.692, 10.578], [13.037, 2.382, 2.194], [11.961, 12.656, 12.252], [6.399, 13.418, 7.672], [3.738, 9.342, 0.283], [11.047, 12.566, 8.017], [6.097, 0.427, 13.466], [1.941, 0.418, 0.122], [11.271, 5.574, 13.342], [8.226, 3.187, 4.663], [3.149, 6.721, 2.504], [0.272, 3.493, 12.171], [9.377, 4.287, 9.713], [11.582, 2.039, 9.962], [8.46, 11.69, 2.585], [12.483, 11.852, 2.19], [1.971, 5.057, 3.541], [7.423, 11.513, 8.889], [11.168, 0.185, 0.299], [10.207, 8.894, 6.882], [9.366, 12.459, 9.675], [12.95, 8.408, 3.773], [13.725, 1.556, 10.816], [7.959, 0.868, 12.038], [9.724, 1.854, 13.157], [4.399, 6.952, 8.363], [0.97, 11.205, 2.271], [2.696, 0.993, 7.225], [3.102, 8.871, 8.109], [1.683, 6.138, 10.411], [9.279, 6.568, 4.511], [0.112, 8.389, 0.337], [0.3, 12.748, 5.698], [5.279, 3.292, 2.111], [0.779, 1.45, 3.744]]}}, "notes_on_the_results": {"why_null": "Values of r2scan_gap_ev and hse06_gap_ev that aren't known to be sound are left out."}, "run_times": ["the first learned potential's quench at 0.5 K/ps in LAMMPS, 4 melts to a run, 4 runs (400 atoms): 5,677 to 6,202 s each on 4 vCPUs (AMD EPYC).", "the second learned potential's quench at 0.5 K/ps in LAMMPS, 16 melts to a run: 6,917 s on 16 vCPUs (AMD EPYC).", "the second learned potential's quench of small cells in LAMMPS, 6 cells to a run: 136 s on 8 vCPUs (AMD EPYC).", "r²SCAN-D3 relaxation of the atoms in the DFT code, 6 cells to a run: 318 s on 16 vCPUs (AMD EPYC).", "HSE06 single point, 6 cells to a run: 268 s on 16 vCPUs (Intel Xeon).", "r²SCAN-D3 single point, 6 cells to a run: 183 s on 16 vCPUs (Intel Xeon)."]}